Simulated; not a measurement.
{"series": "Core-level shifts of the host's atoms around a guest on a site of Si next to an interstitial N in silicon", "what_changes": "the guest and the charge, and with them at times the shape or the kind of site", "about": "These values are gathered from the members' own records, and the series may have further members that aren't given here. A pair of members is compared in the methods that have both. The methods disagree on it if two put it in opposite orders, each by more than any stated margin, and it's otherwise too close to tell if one is within that margin. Signs are counted likewise. A percentage is null where the mean size is within the margin. Agreement between methods doesn't show that they're right.", "quantities": [{"quantity": "the Si 2p shift of the defect's own Si, or else of the one whose bonds it changes most, or if our count of bonds finds none, of the one within 5.5 Å that has the largest initial-state shift, against its own site in the perfect crystal (or, if it's on none, the mean of the sites), in eV", "methods_and_checks": ["Each is a ΔSCF shift in VASP, with a whole core hole, on r²SCAN's structure in a cell of 216 sites, and is positive for a higher binding energy. A small v is a vacancy. This method missed its lab check: r²SCAN's shifts of hosts' atoms were a mean 56% off those measured for the same bonds at surfaces, at interfaces and in films, mostly too large at charged defects and too small at neutral ones, and its shifts of guests were 89% off. That of Si–H in silicon had the wrong sign, and no metal's line was checked. In our tests on a few gas molecules, the frozen core of this PAW file for Si made Si 2p shifts about 10% larger than all-electron ΔSCF's in PySCF with bonds to F or Cl, and about 20% with bonds to O. With one k-point, atoms that should be alike beside a deep defect in silicon can differ in their places and shifts, and the most shifted of them is the one given. "], "members": [{"member": "As_Si–N_i(0)", "note": "The Si is on or near a site of its own, 2.4 Å from the nearest part of the defect, and has 3 Si at 2.35 to 2.37 Å and 1 As at 2.42 Å. Another Si's initial-state shift in r²SCAN is the other way, -0.26 eV against this one's +0.41.", "r²SCAN": 0.36, "HSE06": 0.37, "PBEsol": 0.32}, {"member": "Bi_Si–N_i(+2)", "note": "The Si is on or near a site of its own, 1.7 Å from the nearest part of the defect, and has 1 N at 1.74 Å, 2 Si at 2.32 Å and 1 Bi at 2.77 Å.", "r²SCAN": 1.63, "HSE06": 1.7, "PBEsol": 1.47}, {"member": "Bi_Si–N_i(0)", "note": "The Si is on or near a site of its own, 1.8 Å from the nearest part of the defect, and has 1 N at 1.77 Å, 3 Si at 2.28 to 2.34 Å and 1 Bi at 2.83 Å. Another Si's initial-state shift in r²SCAN is the other way, -0.23 eV against this one's +0.38.", "r²SCAN": 0.4, "HSE06": 0.39, "PBEsol": 0.36}, {"member": "C_Si–N_i(-1)", "note": "The Si is on or near a site of its own, 1.6 Å from the nearest part of the defect, and has 1 N at 1.63 Å, 1 C at 1.96 Å and 2 Si at 2.41 Å. Another Si's initial-state shift in r²SCAN is the other way, +0.40 eV against this one's -0.31.", "r²SCAN": -0.01, "HSE06": -0.05, "PBEsol": -0.05}, {"member": "Ge_Si–N_i(+1)", "note": "The Si is on or near a site of its own, 1.8 Å from the nearest part of the defect, and has 1 N at 1.78 Å, 2 Si at 2.33 Å and 1 Ge at 2.53 Å.", "r²SCAN": 1.18, "HSE06": 1.19, "PBEsol": 1.06}, {"member": "Ge_Si–N_i(-1)", "note": "The Si is on or near a site of its own, 1.6 Å from the nearest part of the defect, and has 1 N at 1.64 Å, 2 Si at 2.31 to 2.32 Å and 1 Ge at 2.38 Å.", "r²SCAN": -0.62, "HSE06": -0.67, "PBEsol": -0.59}, {"member": "N_Si–N_i(0)", "note": "The Si is part of the defect itself, on no site of Si's own or sharing one, and has 2 N at 1.77 Å and 2 Si at 2.50 Å.", "HSE06": 1.39}, {"member": "S_Si–N_i(+1)", "note": "The Si is on or near a site of its own, 2.3 Å from the nearest part of the defect, and has 1 S at 2.33 Å and 3 Si at 2.34 to 2.38 Å. With the hole the lowest empty level lies only 0.17 eV in PBEsol above the highest filled one, at this k-point. So some charge may have fallen towards that hole, or another final state may lie close by, and this shift is less sure.", "HSE06": 1.3, "PBEsol": 1.1}, {"member": "Sb_Si–N_i(+2)", "note": "The Si is on or near a site of its own, 1.7 Å from the nearest part of the defect, and has 1 N at 1.75 Å, 2 Si at 2.32 Å and 1 Sb at 2.69 Å.", "r²SCAN": 1.69, "HSE06": 1.75, "PBEsol": 1.52}, {"member": "Sb_Si–N_i(0)", "note": "The Si is on or near a site of its own, 1.8 Å from the nearest part of the defect, and has 1 N at 1.79 Å, 3 Si at 2.27 to 2.34 Å and 1 Sb at 2.78 Å. Another Si's initial-state shift in r²SCAN is the other way, -0.26 eV against this one's +0.35.", "r²SCAN": 0.38, "HSE06": 0.37, "PBEsol": 0.34}, {"member": "Se_Si–N_i(+1)", "note": "The Si is on or near a site of its own, 2.4 Å from the nearest part of the defect, and has 3 Si at 2.34 to 2.37 Å and 1 Se at 2.45 Å.", "r²SCAN": 1.08, "HSE06": 1.15, "PBEsol": 0.96}, {"member": "Sn_Si–N_i(+1)", "note": "The Si is on or near a site of its own, 1.8 Å from the nearest part of the defect, and has 1 N at 1.75 Å, 3 Si at 2.32 to 2.59 Å and 1 Sn at 2.71 Å.", "r²SCAN": 1.2, "HSE06": 1.23, "PBEsol": 1.06}, {"member": "Sn_Si–N_i(-1)", "note": "The Si is on or near a site of its own, 1.7 Å from the nearest part of the defect, and has 1 N at 1.74 Å, 2 Si at 2.33 Å and 1 Sn at 2.61 Å. Another Si's initial-state shift in r²SCAN is the other way, -0.55 eV against this one's +0.22.", "r²SCAN": 0.28, "HSE06": 0.27, "PBEsol": 0.23}, {"member": "Te_Si–N_i(+1)", "note": "The Si is on or near a site of its own, 2.6 Å from the nearest part of the defect, and has 3 Si at 2.34 to 2.36 Å and 1 Te at 2.60 Å.", "r²SCAN": 0.88, "HSE06": 0.93, "PBEsol": 0.8}]}]}